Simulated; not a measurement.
{"formula": "CoTa2Se5", "space_group": "Cmcm", "property": "orbital make-up of the electronic states", "method": {"name": "r²SCAN+rVV10, with Löwdin's projections of the states", "program": "our DFT code", "known_error": "In our tests on 61 crystals, our DFT code and VASP agreed within 0.05 eV on a centre and 1 point on a share nine times in ten, but another choice of orbitals often changes a share by 10 to 60% of itself, and typically moves a centre by 0.1 eV, or by 0.3 for an early metal's d and 0.7 for a metal's p."}, "notes": ["Our DFT code projects the states on free atoms' orbitals, made orthogonal by Löwdin's method, and our own script averages over energy, so counts and shares are approximate.", "A shell's centre is the mean energy of the middle 80% of its filled states, over all its element's atoms, and its marks are the means around their 10% and 90% points. Its count includes its share of the bonds, so a formally empty shell has one too.", "Energies are from the Fermi level, and states are counted down to −12 eV, or −17 for Ta 5d and Se 4p. A shell may have gaps between its marks, so its centre is a mean and needn't be a level. Weight in a distant band can pull a mark far out, and the centre too.", "Densities of states are of both spins, and are converged to about 5%, except beside narrow peaks and in dips. Those at the Fermi level are averaged over about 0.1 eV, so beside a steep edge they take in its tail.", "The rest of the states lies in shells that aren't named, such as most elements' outer s, or in no orbital, as between the atoms. Most metals' empty p shells aren't projected on, so their neighbours' counts and shares take in part of that weight.", "These states are calculated without spin–orbit coupling, which would split Se 4p and Ta 5d.", "The remaining notes are on the crystal's structure and ground state.", "Without a U, r²SCAN+rVV10 can turn an insulating sulfide or selenide with moments into a metal, as r²SCAN did GaV₄S₈ in our tests, though most such metals had no gap in HSE06 either.", "r²SCAN+rVV10 can give a metal moments that are too large, or that the real one lacks, and can choose the wrong order."], "caution": "The crystal's structure or ground state is in some doubt; see the notes after the results.", "structure": {"cell": {"a": 3.446, "b": 13.044, "c": 15.673}, "sites": [["Co", "4c", 0, 0.2004, 0.25], ["Ta", "8f", 0, 0.2791, 0.6117], ["Se", "4c", 0, 0.8271, 0.25], ["Se", "8f", 0, 0.0804, 0.1386], ["Se", "8f", 0, 0.3517, 0.0483]], "relaxed_in": "r²SCAN+rVV10", "starting_structure": "a guess, made by putting other elements into another crystal's structure, and relaxing or resizing it with learned potentials"}, "values": {"filled_shells": {"Co 3d": {"electrons_per_atom": 7.7, "centre_eV": -2.26, "lower_mark_eV": -4.4, "upper_mark_eV": -0.7}, "Ta 5d": {"electrons_per_atom": 3.8, "centre_eV": null, "lower_mark_eV": null, "upper_mark_eV": -0.9}, "Se 4p": {"electrons_per_atom": 4.4, "centre_eV": -3.41, "lower_mark_eV": -5.6, "upper_mark_eV": -1.2}}, "states_at_the_fermi_level_per_eV_per_atom": 0.24, "mean_states_per_eV_per_atom_in_ranges_from_the_fermi_level": {"−1.5 to 0 eV": 0.63, "−0.3 to 0 eV": 0.28, "0 to 0.3 eV": 0.17, "0 to 1.5 eV": 0.36}, "shares_at_the_fermi_level_percent": {"Co 3d": 40, "Se 4p": 35, "Ta 5d": 21, "the rest": 4}, "states_at_the_fermi_level_per_eV_per_atom_of_its_element": {"Co 3d": 0.77, "Ta 5d": 0.2, "Se 4p": 0.13}}, "ground_state": {"method": "r²SCAN+rVV10", "program": "our DFT code", "energy_above_hull_meV_per_atom": 0, "magnetic_order": "ferromagnetic", "kind_of_order_is_decided_in_this_method": false}, "notes_on_the_results": {"notes": ["Part of Ta 5d lies far down, among the s bands, which pull its lower mark down to −9.1 eV, and can pull its centre too, which comes out at −3.41 eV, so neither is given as a value.", "Within 1.5 eV of the Fermi level the density of states, per eV and atom and averaged over about 0.1 eV, is highest (1.13) at −1.30 eV. Within 1.5 eV of the Fermi level it is lowest (0.14) at +0.20 eV.", "The remaining notes are on the crystal's structure and ground state.", "The magnetic order is undecided, since the lowest states are too close to rank with confidence."]}, "run_times": {"this_property": ["Our DFT code, r²SCAN+rVV10 single point with density of states (16 atoms, 363 k-points, 2,000-point k-mesh for the density of states, spin-polarised): 5.7 min on 16 vCPUs (AMD EPYC)."]}}